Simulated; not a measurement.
{"formula": "Fe2Pd7", "space_group": "Fmmm", "property": "magnetic ground state among collinear orders", "method": {"name": "r²SCAN", "program": "dft", "known_error": "On metals of V to Ni other than oxides and halides in our tests, it told rightly whether a magnet has a net moment or is an antiferromagnet in 82 of 96, made strong magnets' net moments 14% too large on average, and gave moments to 13 of 22 that have no magnetic order. Its competing phases and elements may have used one too. Put on one zero, their energies agreed within 0.13 meV per atom in nine of ten, but about one magnetic run in fifty ended in another state."}, "notes": ["The moments are spins alone, and a site's is that within a sphere whose radius is about 0.4 of its atom's shortest bond.", "A label such as Pd1 counts that element's sites, in the structure's order.", "Moments that are too large can reverse the polarisation's sign, as they do in iron.", "In our tests r²SCAN made most magnetic metals' net moments too large, a few by over half. A weak moment can be several times too large, and even a large one may not be real."], "caution": "Some of these results are doubtful; see the notes after them.", "values": {"magnetic_order": "ferromagnetic", "kind_of_order_is_decided_in_this_method": true, "net_moment_μB_per_formula_unit": 9.11, "magnetisation_T": 0.81, "site_moments_μB": {"Fe": 3.54, "Pd1": 0.34, "Pd2": 0.32, "Pd3": 0.34}, "spin_polarisation_at_fermi_level_percent": -44, "list_of_orders": [{"order": "parallel spins", "energy_meV_per_magnetic_atom": 0}, {"order": "spins opposed in none of the Fe–Fe pairs at 2.96 Å, none at 3.75 Å and half at 5.89 Å", "energy_meV_per_magnetic_atom": 24}, {"order": "spins opposed in none of the Fe–Fe pairs at 2.96 Å, none at 3.75 Å and all at 5.89 Å", "energy_meV_per_magnetic_atom": 57}, {"order": "spins opposed in none of the Fe–Fe pairs at 2.96 Å, all at 3.75 Å and none at 5.89 Å", "energy_meV_per_magnetic_atom": 69}, {"order": "spins opposed in all of the Fe–Fe pairs at 2.96 Å, none at 3.75 Å and none at 5.89 Å", "energy_meV_per_magnetic_atom": 90}]}, "structure": {"cell": {"a": 3.957, "b": 11.092, "c": 11.891}, "sites": [["Fe", "8i", 0, 0, 0.3424], ["Pd", "4a", 0, 0, 0], ["Pd", "8h", 0, 0.3344, 0], ["Pd", "16m", 0, 0.1562, 0.1715]], "relaxed_in": "r²SCAN", "starting_structure": "a guess, made by putting other elements into another crystal's structure, and relaxing or resizing it with learned potentials"}, "ground_state": {"method": "r²SCAN", "program": "dft", "energy_above_hull_meV_per_atom": 0}, "notes_on_the_results": {"notes": ["By their coarse meshes of k-points, the list's energies can be several meV off.", "The polarisation is averaged over about 0.1 eV, and is negative since it favours the minority spin.", "This is the lowest state found from 13 collinear starts. The list's distances and energies, per Fe, are from rougher runs with fewer k-points, on the structure relaxed from parallel spins. With the two compared states relaxed and with the full k-points, the best other state of short period lies 56 meV per Fe higher. An order that turns over less often, as with two layers up and two down, lies closer to parallel spins, at +24 meV per Fe with the full k-points, but isn't counted as the best other state. The list leaves out further states, from +91 up."]}}